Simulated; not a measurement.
{"formula": "BaCuAsS3", "space_group": "Pbam", "property": "band gap", "method": {"name": "HSE06, without phonons or spin–orbit coupling, but for the values that name the coupling", "program": "dft", "known_error": "In our tests on 80 compounds of Cu or Ag, HSE06 missed the measured gap by 0.35 eV on average, and was usually too narrow."}, "values": {"band_gap_eV": 2.26, "gap_type": "direct", "valence_top_at": "Γ", "conduction_bottom_at": "Γ", "least_direct_gap_eV": 2.26, "band_gap_with_spin_orbit_eV": 2.25}, "structure": {"cell": {"a": 11.617, "b": 12.328, "c": 8.305}, "sites": [["Ba", "4g", 0.0047, 0.1687, 0], ["Ba", "4h", 0.1712, 0.5268, 0.5], ["Cu", "8i", 0.2381, 0.321, 0.2449], ["As", "4g", 0.2082, 0.5424, 0], ["As", "4h", 0.0097, 0.2239, 0.5], ["S", "4g", 0.2375, 0.7295, 0], ["S", "4h", 0.1886, 0.7777, 0.5], ["S", "8i", 0.0391, 0.3402, 0.2916], ["S", "8i", 0.1725, 0.9921, 0.2014]], "relaxed_in": "r²SCAN", "starting_structure": "a guess, made by putting other elements into another crystal's structure, and relaxing or resizing it with learned potentials"}, "ground_state": {"method": "r²SCAN", "program": "dft", "energy_above_hull_meV_per_atom": 0, "band_gap_eV": 1.44, "magnetic_order": "none"}, "notes_on_the_results": {"notes": ["The gap with spin–orbit coupling is HSE06's, less the 0.01 eV that the coupling takes from the gap in r²SCAN on this structure."]}, "run_times": {"this_property": ["HSE06 single point with band energies (48 atoms, 4 k-points, bands at 6 k-points): 2.3 min on 32 vCPUs (Intel Xeon).", "r²SCAN+SOC single point with band energies (48 atoms, 12 k-points, with a search for the band edges over many further k-points): 70 s on 16 vCPUs (AMD EPYC).", "Together these used 92 vCPU-minutes.", "Of these, the runs added for a study of the band edges with spin–orbit coupling (methods run: r²SCAN+SOC) used 19 vCPU-minutes.", "A calculation may also rest on runs that weren't added for it."]}}